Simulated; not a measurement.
{"series": "Wet etching by HF with H₃O⁺, with 3 further water molecules: Si–CH₃, with OH or F on the centre", "what_changes": "the number of F groups on the centre", "about": "These values are gathered from the members' own records, and the series may have further members that aren't given here. A pair of members is compared in the methods that have both. The methods disagree on it if two put it in opposite orders, each by more than any stated margin, and it's otherwise too close to tell if one is within that margin. Signs are counted likewise. A percentage is null where the mean size is within the margin. Agreement between methods doesn't show that they're right.", "quantities": [{"quantity": "the free-energy barrier at 25 °C, in kJ/mol, as the largest rise from the separate reactants, their complex or an intermediate", "methods_and_checks": ["Each cluster is a free molecule, whose name gives the bond that breaks after a dash, or as atoms 1 and 2 of its SMILES, and one step's rate isn't a film's etch rate. The functionals' values are def2-TZVPD single points by PySCF 2.15.1, in SMD water unless another continuum is named, on B3LYP-D4's structures, which a learned potential proposed, and with B3LYP-D4's vibrations. Any CCSD(T) is Psi4 1.11's DLPNO, with MP2's correction to the basis limit and ωB97M-V's solvation. The separate reactants are the cluster alone, and the etchant with its waters, each at 1 mol/L but for water, which is pure. Every method's barrier is along the path whose top is the lowest found by ωB97M-V, though it may start from a minimum beside that path, and every method's highest free energy is on that same path, which needn't be the lowest by the other methods. These calculations missed their check against measurements. ωB97M-V's barriers are 13 kJ/mol (17%) off on average for molecules in water, and order 49 of 53 clearly different pairs rightly, but its differences are about as far off as the measured ones are large. Against films' etch rates it's 27 kJ/mol (30%) off for Si, Ge and their compounds, and 44 (54%) too low for metals' oxides. It orders only 24 of 35 clear pairs of films rightly, and wrongly makes nitride faster than silica in dilute HF, and Ge slower than Si in H₂O₂.", "The etchant's parts start together, and the cost of bringing them together from a dilute bath is left out."], "members": [{"member": "Si(OH)₃–CH₃", "note": "Associative. Its zero leaves out the coming together of HF and H₃O⁺ from a dilute bath, whose free energy is +21 kJ/mol by ωB97M-V at 1 mol/L, from three waters round each.", "ωB97M-V": 157.7, "PBE0-D3(BJ)": 154.7, "r²SCAN-D4": 142.4, "LC-ωPBE-D3(BJ)": 160.4, "CCSD(T)": 165.7, "ωB97M-V in C-PCM": 161.6}, {"member": "Si(OH)₂F–CH₃", "note": "Associative. Its zero leaves out the coming together of HF and H₃O⁺ from a dilute bath, whose free energy is +21 kJ/mol by ωB97M-V at 1 mol/L, from three waters round each.", "ωB97M-V": 150.1, "PBE0-D3(BJ)": 149.6, "r²SCAN-D4": 135.9, "LC-ωPBE-D3(BJ)": 154.4, "CCSD(T)": 155.9, "ωB97M-V in C-PCM": 156.8}, {"member": "Si(OH)F₂–CH₃", "note": "Associative. Its zero leaves out the coming together of HF and H₃O⁺ from a dilute bath, whose free energy is +21 kJ/mol by ωB97M-V at 1 mol/L, from three waters round each.", "ωB97M-V": 149.6, "PBE0-D3(BJ)": 149.1, "r²SCAN-D4": 135.8, "LC-ωPBE-D3(BJ)": 153.3, "CCSD(T)": 155.0, "ωB97M-V in C-PCM": 156.9}, {"member": "SiF₃–CH₃", "note": "Associative. Its zero leaves out the coming together of HF and H₃O⁺ from a dilute bath, whose free energy is +21 kJ/mol by ωB97M-V at 1 mol/L, from three waters round each.", "ωB97M-V": 151.5, "PBE0-D3(BJ)": 152.6, "r²SCAN-D4": 139.1, "LC-ωPBE-D3(BJ)": 155.3, "CCSD(T)": 158.2, "ωB97M-V in C-PCM": 165.1}], "agreement": {"margin": 4.0, "all methods": {"on_each_member's_sign": {"agree": 4, "disagree": 0}, "on_each_pair's_order": {"agree": 2, "disagree": 0, "too_close_to_tell": 4}}, "PBE0-D3(BJ) against ωB97M-V": {"on_each_member's_sign": {"agree": 4, "disagree": 0}, "on_each_pair's_order": {"agree": 2, "disagree": 0, "too_close_to_tell": 4}, "mean_difference": -0.725, "mean_absolute_difference_as_percent_of_the_mean_size": 0.8, "mean_absolute_difference_in_changes_between_members_as_percent_of_their_mean_size": 47.9}, "r²SCAN-D4 against ωB97M-V": {"on_each_member's_sign": {"agree": 4, "disagree": 0}, "on_each_pair's_order": {"agree": 2, "disagree": 0, "too_close_to_tell": 4}, "mean_difference": -13.9, "mean_absolute_difference_as_percent_of_the_mean_size": 9.1, "mean_absolute_difference_in_changes_between_members_as_percent_of_their_mean_size": 35.4}, "LC-ωPBE-D3(BJ) against ωB97M-V": {"on_each_member's_sign": {"agree": 4, "disagree": 0}, "on_each_pair's_order": {"agree": 3, "disagree": 0, "too_close_to_tell": 3}, "mean_difference": 3.63, "mean_absolute_difference_as_percent_of_the_mean_size": 2.4, "mean_absolute_difference_in_changes_between_members_as_percent_of_their_mean_size": 19.1}, "CCSD(T) against ωB97M-V": {"on_each_member's_sign": {"agree": 4, "disagree": 0}, "on_each_pair's_order": {"agree": 3, "disagree": 0, "too_close_to_tell": 3}, "mean_difference": 6.48, "mean_absolute_difference_as_percent_of_the_mean_size": 4.3, "mean_absolute_difference_in_changes_between_members_as_percent_of_their_mean_size": 33.9}, "ωB97M-V in C-PCM against ωB97M-V": {"on_each_member's_sign": {"agree": 4, "disagree": 0}, "on_each_pair's_order": {"agree": 2, "disagree": 0, "too_close_to_tell": 4}, "mean_difference": 7.88, "mean_absolute_difference_as_percent_of_the_mean_size": 5.2, "mean_absolute_difference_in_changes_between_members_as_percent_of_their_mean_size": 115.6}}}, {"quantity": "the path's highest free energy above the separate reactants at 25 °C, in kJ/mol", "methods_and_checks": ["Each cluster is a free molecule, whose name gives the bond that breaks after a dash, or as atoms 1 and 2 of its SMILES, and one step's rate isn't a film's etch rate. The functionals' values are def2-TZVPD single points by PySCF 2.15.1, in SMD water unless another continuum is named, on B3LYP-D4's structures, which a learned potential proposed, and with B3LYP-D4's vibrations. Any CCSD(T) is Psi4 1.11's DLPNO, with MP2's correction to the basis limit and ωB97M-V's solvation. The separate reactants are the cluster alone, and the etchant with its waters, each at 1 mol/L but for water, which is pure. Every method's barrier is along the path whose top is the lowest found by ωB97M-V, though it may start from a minimum beside that path, and every method's highest free energy is on that same path, which needn't be the lowest by the other methods. These calculations missed their check against measurements. ωB97M-V's barriers are 13 kJ/mol (17%) off on average for molecules in water, and order 49 of 53 clearly different pairs rightly, but its differences are about as far off as the measured ones are large. Against films' etch rates it's 27 kJ/mol (30%) off for Si, Ge and their compounds, and 44 (54%) too low for metals' oxides. It orders only 24 of 35 clear pairs of films rightly, and wrongly makes nitride faster than silica in dilute HF, and Ge slower than Si in H₂O₂.", "The etchant's parts start together, and the cost of bringing them together from a dilute bath is left out."], "members": [{"member": "Si(OH)₃–CH₃", "ωB97M-V": 157.7, "PBE0-D3(BJ)": 154.7, "r²SCAN-D4": 142.4, "LC-ωPBE-D3(BJ)": 160.4, "CCSD(T)": 165.7, "ωB97M-V in C-PCM": 161.6}, {"member": "Si(OH)₂F–CH₃", "ωB97M-V": 150.1, "PBE0-D3(BJ)": 149.6, "r²SCAN-D4": 135.9, "LC-ωPBE-D3(BJ)": 154.4, "CCSD(T)": 155.9, "ωB97M-V in C-PCM": 156.8}, {"member": "Si(OH)F₂–CH₃", "ωB97M-V": 149.6, "PBE0-D3(BJ)": 149.1, "r²SCAN-D4": 135.8, "LC-ωPBE-D3(BJ)": 153.3, "CCSD(T)": 155.0, "ωB97M-V in C-PCM": 156.9}, {"member": "SiF₃–CH₃", "ωB97M-V": 151.5, "PBE0-D3(BJ)": 152.6, "r²SCAN-D4": 139.1, "LC-ωPBE-D3(BJ)": 155.3, "CCSD(T)": 158.2, "ωB97M-V in C-PCM": 165.1}], "agreement": {"margin": 4.0, "all methods": {"on_each_member's_sign": {"agree": 4, "disagree": 0}, "on_each_pair's_order": {"agree": 2, "disagree": 0, "too_close_to_tell": 4}}, "PBE0-D3(BJ) against ωB97M-V": {"on_each_member's_sign": {"agree": 4, "disagree": 0}, "on_each_pair's_order": {"agree": 2, "disagree": 0, "too_close_to_tell": 4}, "mean_difference": -0.725, "mean_absolute_difference_as_percent_of_the_mean_size": 0.8, "mean_absolute_difference_in_changes_between_members_as_percent_of_their_mean_size": 47.9}, "r²SCAN-D4 against ωB97M-V": {"on_each_member's_sign": {"agree": 4, "disagree": 0}, "on_each_pair's_order": {"agree": 2, "disagree": 0, "too_close_to_tell": 4}, "mean_difference": -13.9, "mean_absolute_difference_as_percent_of_the_mean_size": 9.1, "mean_absolute_difference_in_changes_between_members_as_percent_of_their_mean_size": 35.4}, "LC-ωPBE-D3(BJ) against ωB97M-V": {"on_each_member's_sign": {"agree": 4, "disagree": 0}, "on_each_pair's_order": {"agree": 3, "disagree": 0, "too_close_to_tell": 3}, "mean_difference": 3.63, "mean_absolute_difference_as_percent_of_the_mean_size": 2.4, "mean_absolute_difference_in_changes_between_members_as_percent_of_their_mean_size": 19.1}, "CCSD(T) against ωB97M-V": {"on_each_member's_sign": {"agree": 4, "disagree": 0}, "on_each_pair's_order": {"agree": 3, "disagree": 0, "too_close_to_tell": 3}, "mean_difference": 6.48, "mean_absolute_difference_as_percent_of_the_mean_size": 4.3, "mean_absolute_difference_in_changes_between_members_as_percent_of_their_mean_size": 33.9}, "ωB97M-V in C-PCM against ωB97M-V": {"on_each_member's_sign": {"agree": 4, "disagree": 0}, "on_each_pair's_order": {"agree": 2, "disagree": 0, "too_close_to_tell": 4}, "mean_difference": 7.88, "mean_absolute_difference_as_percent_of_the_mean_size": 5.2, "mean_absolute_difference_in_changes_between_members_as_percent_of_their_mean_size": 115.6}}}]}